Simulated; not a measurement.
{"formula": "La6Pt13Zn4", "space_group": "Im-3m", "property": "Bader charges", "method": {"name": "r²SCAN, with Bader's analysis of the density", "program": "our DFT code", "known_error": "In our tests on over 100 crystals, our DFT code's and VASP's mean charges of an element differed by 0.01 e in the median, and by about 0.3 e at most, in perchlorates, where our DFT code's match a calculation with all the electrons."}, "notes": ["Sites are numbered by element in the order of the structure's list, and are given only where an element's atoms differ by 0.05 e or more.", "A Bader charge is not an oxidation state: in a salt it's usually smaller, and in an alloy it also counts how the atoms share the space.", "Our own script averages the atoms' charges, and gives any maximum of the density on a bond between two like atoms of a non-metal or metalloid to those atoms.", "Electrons between the atoms, as in an electride, count as an atom's unless the density has a maximum there.", "The values leave out spin–orbit coupling."], "structure": {"cell": {"a": 9.721}, "sites": [["La", "12e", 0.3036, 0, 0], ["Pt", "2a", 0, 0, 0], ["Pt", "24h", 0, 0.3243, 0.3243], ["Zn", "8c", 0.25, 0.25, 0.25]], "relaxed_in": "r²SCAN", "starting_structure": "a guess, made by putting other elements into another crystal's structure, and relaxing or resizing it with learned potentials"}, "values": {"mean_charges_e": {"La": 1.62, "Pt": -0.87, "Zn": 0.41}, "charges_of_unlike_sites_e": {"Pt1": -1.68, "Pt2": -0.81}, "mean_basin_volumes_Å3": {"La": 20.0, "Pt": 21.9, "Zn": 13.7}}, "ground_state": {"method": "r²SCAN", "program": "our DFT code", "energy_above_hull_meV_per_atom": 0, "magnetic_order": "none"}, "run_times": {"this_property": ["Our DFT code, r²SCAN single point with Bader charges (23 atoms, 6×6×6 k-mesh): 75 s on 4 vCPUs (Intel Xeon)."]}}